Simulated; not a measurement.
{"material": "I4₁/a BaMoO₄(112) on R-3m Ge₄As₂Te₇(0001)", "family": "junctions of semiconductors and insulators", "design": {"substrate": "Ge4As2Te7", "film": "BaMoO4", "fit": 1}, "method": "One abrupt interface between two stoichiometric slabs in vacuum, at 0 K, with the film strained to the substrate. Indices are on the axes of each space group's standard setting. Each crystal was relaxed beforehand in r²SCAN+rVV10 in VASP. The learned potential PET-MAD ranked its faces and endings, and with D3 chose the arrangement, and but for magnetic metals and some other magnets set the film's thinning and inner displacements and each slab's far face, which DFT holds as they are. r²SCAN+rVV10 in our DFT code (PAW, 480 eV, dipole correction) relaxed up to 6 Å on each side of the interface, and the same atoms of each slab alone, for up to three pairs of endings. The values are those of the pair with the highest work of separation less the cost of its two cuts, which is the potential's less what the bare slabs gain in DFT. Band edges are those of the unstrained bulk crystals in HSE06, plus any spin–orbit shift, lined up by the atoms' potentials in each slab's middle, and followed to the interface along any field there. The spin–orbit shifts of Ge₄As₂Te₇ are HSE06's own, on that build. They're how far the whole zone's edges move, against the mean potential, when the coupling is turned on. The spin–orbit shifts of BaMoO₄ are from r²SCAN in VASP.", "check_against_measurements": {"summary": "The valence offsets were compared with published measurements on 103 pairs, whatever face was measured, and the conduction offsets on 40, many of them derived from measured gaps. They were 0.91 and 0.93 eV off (root mean square). Half of the valence offsets were within 0.38 eV, but 19 missed by over 1 eV, and the worst by 3.9 eV. Sorted afterwards, those with a face that is said to be made neutral by a partly filled plane, or with a warning of a field, did no better than predicting no change, and those with a gap of over 6 eV were about 1.2 eV off. The work and the dipole are unchecked. About a fifth of the library was added after this comparison: most of its magnets, ordered alloys and semimetals, every crystal of over 24 atoms, and those with Pr, Nd or a noble gas.", "properties": {"valence offset": {"bar": "missed, with a mean error in a change of 0.92 eV, against a bar of 0.35 and 1.76 for predicting no change", "least_change_taken_as_resolved": "0.95 eV"}, "conduction offset": {"bar": "missed, with a mean error in a change of 0.70 eV, against a bar of 0.35 and 1.42 for predicting no change", "least_change_taken_as_resolved": "0.95 eV"}}}, "known_limit": "Our DFT code often warns that a k-mesh, which is shifted off Γ, lacks the crystal's symmetry. For 107 bulk crystals with that warning, the HSE06 gaps were within 0.1 eV of VASP's. Its effect on the slabs is untested.", "warnings": ["Nothing tests how far the two crystals would react in time, or whether this interface could be grown. Other faces, endings or oxygen contents can give very different values."], "caution": "Some of these results are doubtful; see the notes after them.", "substrate": {"formula": "Ge4As2Te7", "space_group": "R-3m", "lattice_lengths_A": [4.142, 4.142, 70.963], "face": "(0001)", "cells_in_the_ending": 1, "outer_planes_before_relaxing": "Te, As at 1.5 Å", "on_the_relaxed_bare_face": "each element's outermost atom lies at a depth of 0.0 Å for Te, 1.5 Å for As and 5.1 Å for Ge", "hse06_gap_eV": 0.12, "r2scan_rvv10_gap_without_spin_orbit_coupling_eV": 0.11, "spin_orbit_coupling_included": true, "bare_ionisation_energy_eV": 4.52, "bare_electron_affinity_eV": 4.4}, "film": {"formula": "BaMoO4", "space_group": "I4_1/a", "lattice_lengths_A": [5.588, 5.588, 12.626], "face": "(112)", "cells_in_the_ending": 1, "outer_planes_before_relaxing": "O, O₂ at 0.9 Å, Ba₂Mo₂O at 1.7 Å, O at 1.9 Å (the cut goes through a plane of O₂, and leaves it partly filled, with O)", "on_the_relaxed_bare_face": "each element's outermost atom lies at a depth of 0.0 Å for O, 1.6 Å for Mo and 1.6 Å for Ba", "note": "The lattice lengths are the unstrained crystal's, and the bare levels the strained film's.", "hse06_gap_eV": 5.52, "r2scan_rvv10_gap_without_spin_orbit_coupling_eV": 4.45, "spin_orbit_coupling_included": true, "bare_ionisation_energy_eV": 8.06, "bare_electron_affinity_eV": 2.53}, "fit": "1 cell of BaMoO₄(112) on 4 of Ge₄As₂Te₇(0001), with [11-1] along [10-10], in 59.4 Å² and 124 atoms; the film is strained by +4.8% and −3.7% in the plane and +0.0% along its normal", "values": {"valence_offset_eV": -3.6, "conduction_offset_eV": 1.8, "work_of_separation_J_per_m2": 0.41, "shortest_distance_across_A": 2.82, "interface_dipole_eV": -0.06, "alignment": "straddling (type I), with the lower conduction edge in Ge₄As₂Te₇ and the higher valence edge in Ge₄As₂Te₇"}, "standard_errors": {}, "definitions": {"valence_offset_eV": "The film's valence edge less the substrate's.", "conduction_offset_eV": "The film's conduction edge less the substrate's.", "work_of_separation_J_per_m2": "The energy to part the interface into two relaxed slabs, with the film still strained.", "shortest_distance_across_A": "The shortest distance between an atom of the substrate and one of the film.", "interface_dipole_eV": "How far joining raises the film's levels against the substrate's, from where a common vacuum level puts them."}, "search": ["the learned potential PET-MAD, with D3's dispersion, relaxed 32 placings, and has a work of separation of 0.43 J/m² for this one", "Ge₄As₂Te₇ ends, before relaxing and in one cell of its face, in Te, As at 1.5 Å", "BaMoO₄ ends, before relaxing and in one cell of its face, in O, O₂ at 0.9 Å, Ba₂Mo₂O at 1.7 Å, O at 1.9 Å (the cut goes through a plane of O₂, and leaves it partly filled, with O)"], "other_endings": [], "bonding": "shortest distance across 2.82 Å (O–Te, the film's atom first); contacts within 1.17 times their covalent radii and 0.7 Å of both atoms' shortest: Ba–Te 3.4 per nm² at 3.84–4.07 Å", "structure": {"cell_A": [[0.0, 7.175, 0.0], [-8.285, 0.0, 0.0], [0.0, 0.0, 56.0]], "symbols": "Te As Te Ge Te Ge Te Ge Te Ge Te As Te Te As Te Ge Te Ge Te Ge Te Ge Te As Te Te As Te Ge Te Ge Te Ge Te Ge Te As Te Te As Te Ge Te Ge Te Ge Te Ge Te As Te O O O O Ba Ba Mo Mo O O O O O O O O Ba Ba Mo Mo O O O O O O O O Ba Ba Mo Mo O O O O O O O O Ba Ba Mo Mo O O O O O O O O Ba Ba Mo Mo O O O O O O O O Ba Ba Mo Mo O O O O", "substrate_atoms": 52, "positions_from_the_learned_potential_A": [[-8.28, 0.0, 6.89], [-4.14, 2.39, 8.42], [-2.07, 1.2, 10.26], [-4.14, 0.0, 11.92], [-4.14, 2.39, 13.72], [-2.07, 1.2, 15.43], [-4.14, 0.0, 17.19], [-4.14, 2.39, 18.95], [-2.07, 1.2, 20.66], [-2.07, 3.59, 22.46], [-4.18, 2.42, 24.12], [-2.08, 1.09, 26.02], [-6.19, 3.55, 27.48], [-2.07, 3.59, 6.89], [-6.21, 5.98, 8.42], [-4.14, 4.78, 10.26], [-6.21, 3.59, 11.92], [-6.21, 5.98, 13.72], [-4.14, 4.78, 15.43], [-6.21, 3.59, 17.19], [-6.21, 5.98, 18.95], [-4.14, 4.78, 20.66], [-4.14, 7.17, 22.46], [-6.26, 5.94, 24.09], [-4.12, 4.71, 26.01], [-0.06, 0.01, 27.48], [-4.14, 0.0, 6.89], [-8.28, 2.39, 8.42], [-6.21, 1.2, 10.26], [-8.28, 0.0, 11.92], [-8.28, 2.39, 13.72], [-6.21, 1.2, 15.43], [0.0, 0.0, 17.19], [-8.28, 2.39, 18.95], [-6.21, 1.2, 20.66], [-6.21, 3.59, 22.46], [-8.25, 2.4, 24.09], [-6.19, 1.3, 25.99], [-2.16, 3.63, 27.55], [-6.21, 3.59, 6.89], [-2.07, 5.98, 8.42], [-8.28, 4.78, 10.26], [-2.07, 3.59, 11.92], [-2.07, 5.98, 13.72], [0.0, 4.78, 15.43], [-2.07, 3.59, 17.19], [-2.07, 5.98, 18.95], [-0.0, 4.78, 20.66], [-0.0, 7.17, 22.46], [-2.06, 6.0, 24.14], [-8.22, 4.87, 25.96], [-4.07, 0.04, 27.51], [-3.83, 6.69, 49.11], [-3.46, 3.43, 48.26], [-1.59, 1.27, 48.08], [-0.54, 3.88, 47.81], [-0.17, 6.43, 47.33], [-6.07, 2.97, 47.45], [-4.18, 6.47, 47.46], [-1.99, 2.87, 47.48], [-5.7, 5.5, 47.35], [-4.61, 0.9, 46.78], [-2.73, 5.86, 46.6], [-7.69, 1.44, 45.89], [-2.3, 2.81, 45.72], [-7.61, 5.53, 44.97], [-5.73, 3.36, 44.81], [-4.74, 5.97, 44.31], [-4.01, 1.35, 44.17], [-2.02, 4.94, 44.12], [-8.13, 1.37, 44.16], [-6.16, 4.94, 44.13], [-1.29, 0.35, 44.01], [-0.25, 2.95, 43.48], [-6.74, 0.79, 43.24], [-3.58, 3.48, 42.53], [-6.52, 4.85, 42.39], [-3.36, 0.38, 41.68], [-1.56, 5.38, 41.44], [-0.51, 0.81, 40.94], [-8.15, 3.38, 40.79], [-6.09, 6.97, 40.78], [-4.0, 3.39, 40.8], [-1.95, 6.97, 40.77], [-5.44, 2.37, 40.63], [-4.39, 4.97, 40.13], [-2.6, 2.8, 39.89], [-7.72, 5.5, 39.18], [-2.37, 6.87, 39.04], [-7.5, 2.4, 38.33], [-5.71, 0.23, 38.09], [-4.65, 2.83, 37.59], [-4.01, 5.4, 37.44], [-1.95, 1.82, 37.43], [-8.14, 5.41, 37.45], [-6.1, 1.81, 37.42], [-1.3, 4.39, 37.28], [-0.25, 6.99, 36.78], [-6.74, 4.82, 36.54], [-3.58, 0.35, 35.83], [-6.52, 1.71, 35.69], [-3.36, 4.42, 34.98], [-1.58, 2.22, 34.71], [-0.51, 4.82, 34.24], [-8.1, 0.23, 34.15], [-6.05, 3.84, 34.11], [-3.92, 0.26, 34.09], [-1.96, 3.82, 34.06], [-5.35, 6.41, 33.88], [-4.34, 1.84, 33.4], [-2.48, 6.82, 33.25], [-7.76, 2.4, 32.58], [-2.37, 3.79, 32.32], [-7.42, 6.51, 31.67], [-5.52, 4.31, 31.42], [-4.44, 6.9, 31.04], [-3.99, 2.26, 30.74], [-1.69, 5.94, 30.82], [-8.07, 2.33, 30.83], [-5.94, 5.94, 30.84], [-1.27, 1.37, 30.51], [-0.07, 3.95, 30.2], [-6.64, 1.67, 30.05], [-6.22, 5.86, 29.13]], "relaxed_positions_A": [[-8.28, 0.0, 6.89], [-4.14, 2.39, 8.42], [-2.07, 1.2, 10.26], [-4.14, 0.0, 11.92], [-4.14, 2.39, 13.72], [-2.07, 1.2, 15.43], [-4.14, 0.0, 17.19], [-4.14, 2.39, 18.95], [-2.07, 1.2, 20.66], [-2.07, 3.59, 22.46], [-4.16, 2.37, 24.15], [-2.12, 1.09, 26.14], [-6.23, 3.61, 27.49], [-2.07, 3.59, 6.89], [-6.21, 5.98, 8.42], [-4.14, 4.78, 10.26], [-6.21, 3.59, 11.92], [-6.21, 5.98, 13.72], [-4.14, 4.78, 15.43], [-6.21, 3.59, 17.19], [-6.21, 5.98, 18.95], [-4.14, 4.78, 20.66], [-4.14, 7.17, 22.46], [-6.24, 5.96, 24.15], [-4.06, 4.72, 26.11], [-0.0, 0.03, 27.52], [-4.14, 0.0, 6.89], [-8.28, 2.39, 8.42], [-6.21, 1.2, 10.26], [-8.28, 0.0, 11.92], [-8.28, 2.39, 13.72], [-6.21, 1.2, 15.43], [0.0, 0.0, 17.19], [-8.28, 2.39, 18.95], [-6.21, 1.2, 20.66], [-6.21, 3.59, 22.46], [-8.25, 2.38, 24.14], [-6.27, 1.46, 25.88], [-2.2, 3.49, 27.64], [-6.21, 3.59, 6.89], [-2.07, 5.98, 8.42], [-8.28, 4.78, 10.26], [-2.07, 3.59, 11.92], [-2.07, 5.98, 13.72], [0.0, 4.78, 15.43], [-2.07, 3.59, 17.19], [-2.07, 5.98, 18.95], [0.0, 4.78, 20.66], [0.0, 7.17, 22.46], [-2.08, 5.96, 24.16], [-8.14, 5.02, 25.91], [-4.02, -0.09, 27.6], [-3.85, 6.68, 49.16], [-3.48, 3.43, 48.3], [-1.6, 1.27, 48.12], [-0.55, 3.88, 47.85], [-0.19, 6.43, 47.37], [-6.08, 2.97, 47.49], [-4.2, 6.47, 47.51], [-2.01, 2.87, 47.53], [-5.72, 5.5, 47.4], [-4.63, 0.9, 46.82], [-2.74, 5.85, 46.64], [-7.71, 1.44, 45.93], [-2.32, 2.81, 45.77], [-7.62, 5.53, 45.01], [-5.74, 3.36, 44.86], [-4.75, 5.96, 44.36], [-4.02, 1.35, 44.21], [-2.03, 4.94, 44.16], [-8.15, 1.37, 44.21], [-6.18, 4.94, 44.17], [-1.3, 0.35, 44.06], [-0.27, 2.95, 43.52], [-6.75, 0.78, 43.28], [-3.6, 3.48, 42.57], [-6.53, 4.85, 42.44], [-3.37, 0.38, 41.73], [-1.58, 5.38, 41.49], [-0.52, 0.81, 40.99], [-8.17, 3.38, 40.83], [-6.1, 6.97, 40.83], [-4.01, 3.38, 40.85], [-1.97, 6.97, 40.81], [-5.46, 2.36, 40.67], [-4.41, 4.97, 40.17], [-2.61, 2.8, 39.93], [-7.74, 5.5, 39.22], [-2.39, 6.87, 39.09], [-7.51, 2.4, 38.38], [-5.72, 0.23, 38.14], [-4.67, 2.83, 37.64], [-4.02, 5.4, 37.48], [-1.96, 1.82, 37.48], [-8.15, 5.4, 37.5], [-6.11, 1.81, 37.46], [-1.31, 4.38, 37.32], [-0.27, 6.99, 36.82], [-6.75, 4.82, 36.58], [-3.6, 0.35, 35.87], [-6.53, 1.71, 35.74], [-3.37, 4.42, 35.02], [-1.58, 2.22, 34.76], [-0.53, 4.82, 34.32], [-8.11, 0.23, 34.18], [-6.06, 3.84, 34.15], [-3.93, 0.25, 34.13], [-1.97, 3.82, 34.11], [-5.37, 6.41, 33.94], [-4.34, 1.84, 33.46], [-2.49, 6.81, 33.3], [-7.75, 2.4, 32.65], [-2.37, 3.78, 32.37], [-7.44, 6.48, 31.73], [-5.5, 4.31, 31.49], [-4.46, 6.92, 31.14], [-4.0, 2.26, 30.79], [-1.71, 5.94, 30.86], [-8.08, 2.33, 30.9], [-5.94, 5.94, 30.92], [-1.27, 1.35, 30.59], [-0.08, 3.94, 30.27], [-6.66, 1.67, 30.1], [-6.18, 5.84, 29.2]], "largest_force_eV_per_A": 0.07}, "notes_on_the_results": {"warnings": ["Spin–orbit coupling may close or invert Ge₄As₂Te₇'s gap, so its edges may be out by a few tenths of an eV.", "BaMoO₄'s bare levels, and so the dipole, are those of its partly filled plane, and may be far from a real surface's. So may the line-up, where the crystals hardly bond.", "The comparison with measurements had no search of the whole zone, and took every spin–orbit shift from r²SCAN, so it doesn't test how the edges of Ge₄As₂Te₇ are found here."]}, "run_times": ["structure search with the learned potential PET-MAD and D3 (124 atoms): 218 s on 16 vCPUs (Intel Xeon).", "r²SCAN+rVV10 potentials and edges of a bulk crystal in our DFT code, 2 runs (12 to 13 atoms): 6 to 8 s each on 16 vCPUs (AMD EPYC).", "HSE06 band edges of a bulk crystal in our DFT code, 2 runs (12 to 13 atoms): 9 to 43 s each on 16 vCPUs (AMD EPYC).", "r²SCAN+rVV10 relaxation of a slab in our DFT code, 3 runs (52 to 124 atoms): 26 to 509 s each on 16 vCPUs (AMD EPYC).", "r²SCAN+rVV10 single point of a slab in our DFT code, 3 runs (52 to 124 atoms): 33 to 247 s each on 16 vCPUs (AMD EPYC).", "HSE06 band edges of Ge₄As₂Te₇, at listed points and over the zone, in our DFT code (13 atoms): 103 s on 16 vCPUs (AMD EPYC).", "HSE06 band edges of Ge₄As₂Te₇ over the zone, without and with spin–orbit coupling, each started from r²SCAN, in our DFT code (13 atoms): 436 s on 16 vCPUs (Intel Xeon).", "HSE06 band edges of BaMoO₄, at listed points and over the zone, in our DFT code (12 atoms): 17 s on 16 vCPUs (AMD EPYC)."]}